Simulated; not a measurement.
{"material": "P6₃/mmc PdTe(0001) on Fm-3m ZrO₂(111)", "family": "metals on semiconductors and insulators", "design": {"substrate": "ZrO2 Fm-3m", "film": "PdTe", "fit": 1}, "method": "One abrupt interface between two stoichiometric slabs in vacuum, at 0 K, with the film strained to the substrate. Indices are on the axes of each space group's standard setting. Each crystal was relaxed beforehand in r²SCAN+rVV10 in VASP. The learned potential PET-MAD ranked its faces and endings, and with D3 chose the arrangement, and but for magnetic metals and some other magnets set the film's thinning and inner displacements and each slab's far face, which DFT holds as they are. r²SCAN+rVV10 in our DFT code (PAW, 480 eV, dipole correction) relaxed up to 6 Å on each side of the interface, and the same atoms of each slab alone, for up to three pairs of endings. The values are those of the pair with the highest work of separation less the cost of its two cuts, which is the potential's less what the bare slabs gain in DFT. Band edges are those of the unstrained bulk crystals in HSE06, plus any spin–orbit shift from r²SCAN in VASP, lined up by the atoms' potentials in each slab's middle, and followed to the interface along any field there.", "check_against_measurements": {"summary": "The barriers were compared with published measurements on 249 pairs, whatever face was measured and with a pair's two barriers related by its measured gap, and were 0.45 eV off for electrons and 0.53 for holes (root mean square), with the largest misses on wide gaps. Their differences between two substrates under one metal beat predicting none, though for electrons only narrowly without the gaps of over 5 eV, but those between two metals on one substrate didn't: they were 0.44 eV off against 0.38, though 70% of those measured at 0.2 eV or more had the right sign. The works were compared with those of 62 pairs, mostly from liquid drops on ceramics or glass and then raised by 28% (the median by which the solid metals' calculated surface energies exceed their liquids' measured surface tensions), and were 0.76 J/m² too high on average, most of all on nitrides, SiC and diamond, and their differences were worse than predicting none (1.04 against 0.54 J/m²). The dipole is unchecked. Where two metals' barriers were calculated to differ by 0.65 eV or more, the measured difference was typically a third of that, so a ranking of metals is the calculation's, and may not hold in real contacts. The 25 electron barriers that were calculated at 0.6 eV or less, with 1.5 eV or more for holes, were 0.5 eV too low on average. About a fifth of the library was added after this comparison: most of its magnets, ordered alloys and semimetals, every crystal of over 24 atoms, and those with Pr, Nd or a noble gas. Eleven electron barriers with those metals, seven of them Cr's, were then 0.77 eV off, or 0.43 without Cr on BN, which was 2.2 eV too low. Three more were stopped unfinished.", "properties": {"electron barrier": {"bar": "missed, with an error in a change of substrate of 0.63 eV, against a bar of 0.40 and 1.31 for predicting no change", "least_change_taken_as_resolved": "0.65 eV"}, "hole barrier": {"bar": "missed, with an error in a change of substrate of 0.80 eV, against a bar of 0.40 and 1.71 for predicting no change", "least_change_taken_as_resolved": "0.8 eV"}}, "failed": {"a barrier's change between two metals on one substrate": "an error of 0.44 eV, against a bar of 0.40 and 0.38 for predicting no change", "work of separation": "an error in a change of 1.04 J/m², against a bar of 0.45 and 0.54 for predicting no change"}}, "known_limit": "Against measurements of liquid metals on crystals with a gap, this method's works of separation did worse than predicting no change. They are those of ideal, clean faces, and can be many times the measured ones, above all on diamond, SiC and nitrides. Our DFT code often warns that a k-mesh, which is shifted off Γ, lacks the crystal's symmetry. For 107 bulk crystals with that warning, the HSE06 gaps were within 0.1 eV of VASP's. Its effect on the slabs is untested.", "warnings": ["Nothing tests how far the two crystals would react in time, or whether this interface could be grown. Other faces, endings or oxygen contents can give very different values."], "caution": "Some of these results are doubtful; see the notes after them.", "substrate": {"formula": "ZrO2", "space_group": "Fm-3m", "lattice_lengths_A": [5.081, 5.081, 5.081], "face": "(111)", "cells_in_the_ending": 1, "outer_planes_before_relaxing": "O, Zr at 0.7 Å, O at 1.5 Å, O at 2.9 Å", "on_the_relaxed_bare_face": "each element's outermost atom lies at a depth of 0.0 Å for O and 0.8 Å for Zr", "hse06_gap_eV": 5.0, "r2scan_rvv10_gap_without_spin_orbit_coupling_eV": 3.89, "spin_orbit_coupling_included": true, "bare_ionisation_energy_eV": 7.88, "bare_electron_affinity_eV": 2.89}, "film": {"formula": "PdTe", "space_group": "P6_3/mmc", "lattice_lengths_A": [4.17, 4.17, 5.708], "face": "(0001)", "cells_in_the_ending": 1, "outer_planes_before_relaxing": "Pd, Te at 1.4 Å, Pd at 2.9 Å", "on_the_relaxed_bare_face": "each element's outermost atom lies at a depth of 0.0 Å for Te and 1.1 Å for Pd", "note": "The lattice lengths are the unstrained crystal's, and the bare levels the strained film's.", "bare_work_function_eV": 4.89}, "fit": "3 cells of PdTe(0001) on 4 of ZrO₂(111), with [01-10] along [10-1], in 44.7 Å² and 114 atoms; the film is strained by −0.5% and −0.5% in the plane and +1.1% along its normal", "values": {"electron_barrier_eV": 1.76, "hole_barrier_eV": 3.24, "work_of_separation_J_per_m2": 0.06, "shortest_distance_across_A": 2.18, "interface_dipole_eV": 0.25}, "standard_errors": {}, "definitions": {"electron_barrier_eV": "The substrate's conduction edge less the Fermi level.", "hole_barrier_eV": "The Fermi level less the substrate's valence edge.", "work_of_separation_J_per_m2": "The energy to part the interface into two relaxed slabs, with the film still strained.", "shortest_distance_across_A": "The shortest distance between an atom of the substrate and one of the film.", "interface_dipole_eV": "How far joining raises the film's levels against the substrate's, from where a common vacuum level puts them."}, "search": ["the learned potential PET-MAD, with D3's dispersion, relaxed 32 placings of 2 pairs of endings, and has a work of separation of 0.23 J/m² for this one", "ZrO₂ ends, before relaxing and in one cell of its face, in O, Zr at 0.7 Å, O at 1.5 Å, O at 2.9 Å", "PdTe ends, before relaxing and in one cell of its face, in Pd, Te at 1.4 Å, Pd at 2.9 Å"], "other_endings": ["in the same DFT with PdTe ending in Te, Pd at 1.4 Å, Te at 2.9 Å, which ranks 0.13 J/m² behind: electron barrier 1.96 eV, hole barrier 3.04 eV, dipole +0.06 eV and work of separation 0.35 J/m², with a bare work function of 4.90 eV for PdTe and Te–O nearest across (its joined cell's furthest atom, of O, moved 0.37 Å)"], "bonding": "shortest distance across 2.18 Å (Pd–O, the film's atom first); contacts within 1.17 times their covalent radii and 0.7 Å of both atoms' shortest: Pd–O 6.7 per nm² at 2.18–2.25 Å", "structure": {"cell_A": [[7.185, 0.0, 0.0], [-3.593, 6.223, 0.0], [0.0, 0.0, 48.0]], "symbols": "O Zr O O Zr O O Zr O O Zr O O Zr O O Zr O O Zr O O Zr O O Zr O O Zr O O Zr O O Zr O O Zr O O Zr O O Zr O O Zr O O Zr O O Zr O O Zr O O Zr O O Zr O O Zr O O Zr O O Zr O O Zr O O Zr O O Zr O O Zr O Te Pd Te Pd Te Pd Te Pd Te Pd Te Pd Te Pd Te Pd Te Pd Te Pd Te Pd Te Pd Te Pd Te Pd Te Pd", "substrate_atoms": 84, "positions_from_the_learned_potential_A": [[0.0, 2.07, 7.14], [3.59, 6.21, 7.94], [1.8, 1.04, 8.68], [3.59, 6.22, 10.09], [1.79, 1.03, 10.83], [0.0, 2.07, 11.56], [1.8, 1.04, 13.03], [0.0, 2.07, 13.76], [-0.0, 0.0, 14.5], [0.0, 2.07, 15.96], [-0.0, 0.0, 16.7], [1.8, 1.04, 17.43], [-0.0, 0.0, 18.9], [1.8, 1.04, 19.63], [0.0, 2.07, 20.36], [1.78, 1.05, 21.81], [0.01, 2.07, 22.53], [0.08, 0.01, 23.35], [-0.08, 2.13, 24.72], [0.01, 0.03, 25.45], [1.76, 1.06, 26.13], [-1.79, 5.19, 7.14], [5.39, 3.1, 7.94], [0.0, 4.15, 8.68], [5.39, 3.11, 10.09], [-0.0, 4.15, 10.83], [-1.8, 5.18, 11.56], [-0.0, 4.15, 13.03], [-1.8, 5.19, 13.76], [5.39, 3.11, 14.5], [-1.8, 5.19, 15.96], [-1.8, 3.11, 16.7], [-0.0, 4.15, 17.43], [-1.8, 3.11, 18.9], [-0.0, 4.15, 19.63], [-1.8, 5.19, 20.36], [0.04, 4.15, 21.88], [-1.8, 5.18, 22.54], [5.36, 3.13, 23.25], [-1.76, 5.1, 24.8], [-1.79, 3.1, 25.45], [0.1, 4.17, 26.32], [3.6, 2.07, 7.14], [-0.0, 6.21, 7.94], [5.39, 1.04, 8.68], [0.0, 6.22, 10.09], [5.38, 1.03, 10.83], [3.59, 2.07, 11.56], [5.39, 1.04, 13.03], [3.59, 2.07, 13.76], [3.59, 0.0, 14.5], [3.59, 2.07, 15.96], [3.59, 0.0, 16.7], [5.39, 1.04, 17.43], [3.59, 0.0, 18.9], [5.39, 1.04, 19.63], [3.59, 2.07, 20.36], [5.41, 1.0, 21.88], [3.6, 2.07, 22.54], [3.51, 0.03, 23.31], [3.7, 2.05, 24.8], [-0.01, 6.2, 25.44], [5.49, 0.96, 26.34], [1.8, 5.19, 7.14], [1.79, 3.1, 7.94], [3.59, 4.15, 8.68], [1.8, 3.11, 10.09], [3.59, 4.15, 10.83], [1.8, 5.18, 11.56], [3.59, 4.15, 13.03], [1.8, 5.19, 13.76], [1.8, 3.11, 14.5], [1.8, 5.19, 15.96], [1.8, 3.11, 16.7], [3.59, 4.15, 17.43], [1.8, 3.11, 18.9], [3.59, 4.15, 19.63], [1.8, 5.19, 20.36], [3.56, 4.17, 21.85], [1.8, 5.18, 22.54], [1.84, 3.05, 23.36], [1.76, 5.22, 24.66], [1.8, 3.09, 25.45], [3.48, 4.18, 26.24], [0.86, 3.05, 40.86], [3.25, 3.05, 39.58], [2.06, 0.98, 38.15], [3.25, 3.05, 36.68], [0.86, 3.05, 35.25], [3.25, 3.05, 33.81], [2.09, 0.97, 32.44], [3.18, 3.01, 30.9], [0.87, 3.04, 29.4], [3.54, 3.13, 28.18], [-2.74, 5.13, 40.86], [-0.34, 5.13, 39.58], [-1.54, 3.05, 38.15], [-0.34, 5.13, 36.68], [-2.74, 5.13, 35.25], [-0.34, 5.13, 33.81], [-1.59, 3.07, 32.27], [-0.33, 5.08, 30.96], [-3.1, 5.39, 29.38], [-0.93, 4.66, 28.22], [4.45, 0.98, 40.86], [-0.34, 0.98, 39.58], [2.06, 5.13, 38.15], [-0.34, 0.98, 36.68], [4.45, 0.98, 35.25], [-0.34, 0.98, 33.81], [2.05, 5.16, 32.38], [-0.21, 1.13, 31.01], [3.87, 0.75, 29.19], [6.26, 1.36, 28.4]], "relaxed_positions_A": [[0.0, 2.07, 7.14], [3.59, 6.21, 7.94], [1.8, 1.04, 8.68], [3.59, 6.22, 10.09], [1.79, 1.03, 10.83], [0.0, 2.07, 11.56], [1.8, 1.04, 13.03], [0.0, 2.07, 13.76], [0.0, 0.0, 14.5], [0.0, 2.07, 15.96], [0.0, 0.0, 16.7], [1.8, 1.04, 17.43], [0.0, 0.0, 18.9], [1.8, 1.04, 19.63], [0.0, 2.07, 20.36], [1.78, 1.05, 21.77], [0.0, 2.08, 22.58], [0.12, 0.04, 23.39], [-0.14, 2.18, 24.76], [0.0, 0.01, 25.47], [1.77, 1.05, 26.04], [-1.79, 5.19, 7.14], [5.39, 3.1, 7.94], [0.0, 4.15, 8.68], [5.39, 3.11, 10.09], [-0.0, 4.15, 10.83], [-1.8, 5.18, 11.56], [0.0, 4.15, 13.03], [-1.8, 5.19, 13.76], [5.39, 3.11, 14.5], [-1.8, 5.19, 15.96], [-1.8, 3.11, 16.7], [0.0, 4.15, 17.43], [-1.8, 3.11, 18.9], [0.0, 4.15, 19.63], [-1.8, 5.19, 20.36], [0.08, 4.17, 21.88], [-1.79, 5.17, 22.58], [5.37, 3.12, 23.08], [-1.73, 5.01, 24.82], [-1.78, 3.09, 25.67], [0.18, 4.21, 26.37], [3.6, 2.07, 7.14], [-0.0, 6.21, 7.94], [5.39, 1.04, 8.68], [0.0, 6.22, 10.09], [5.38, 1.03, 10.83], [3.59, 2.07, 11.56], [5.39, 1.04, 13.03], [3.59, 2.07, 13.76], [3.59, 0.0, 14.5], [3.59, 2.07, 15.96], [3.59, 0.0, 16.7], [5.39, 1.04, 17.43], [3.59, 0.0, 18.9], [5.39, 1.04, 19.63], [3.59, 2.07, 20.36], [5.41, 0.95, 21.88], [3.61, 2.07, 22.58], [3.47, 0.07, 23.35], [3.78, 2.09, 24.82], [-0.0, 6.19, 25.45], [5.5, 0.88, 26.35], [1.8, 5.19, 7.14], [1.79, 3.1, 7.94], [3.59, 4.15, 8.68], [1.8, 3.11, 10.09], [3.59, 4.15, 10.83], [1.8, 5.18, 11.56], [3.59, 4.15, 13.03], [1.8, 5.19, 13.76], [1.8, 3.11, 14.5], [1.8, 5.19, 15.96], [1.8, 3.11, 16.7], [3.59, 4.15, 17.43], [1.8, 3.11, 18.9], [3.59, 4.15, 19.63], [1.8, 5.19, 20.36], [3.52, 4.2, 21.85], [1.81, 5.18, 22.54], [1.84, 2.99, 23.39], [1.76, 5.21, 24.63], [1.81, 3.1, 25.47], [3.44, 4.21, 26.27], [0.83, 3.03, 40.87], [3.23, 3.03, 39.59], [2.04, 0.96, 38.16], [3.23, 3.03, 36.7], [0.83, 3.03, 35.26], [3.23, 3.03, 33.82], [2.06, 0.95, 32.47], [3.17, 2.94, 30.94], [0.92, 3.07, 29.42], [3.54, 3.1, 28.19], [-2.76, 5.1, 40.87], [-0.36, 5.1, 39.59], [-1.56, 3.03, 38.16], [-0.37, 5.1, 36.7], [-2.76, 5.1, 35.26], [-0.36, 5.1, 33.82], [-1.6, 3.05, 32.29], [-0.43, 5.11, 30.96], [-3.07, 5.39, 29.41], [-0.92, 4.69, 28.19], [4.43, 0.95, 40.87], [-0.36, 0.95, 39.59], [2.04, 5.1, 38.16], [-0.37, 0.95, 36.7], [4.43, 0.96, 35.26], [-0.36, 0.96, 33.82], [2.01, 5.12, 32.43], [-0.17, 1.15, 31.01], [3.96, 0.76, 29.25], [6.34, 1.4, 28.38]], "largest_force_eV_per_A": 0.063}, "notes_on_the_results": {"warnings": ["Alone, the slab of PdTe has rearranged, moving an atom of Pd by 2.9 Å. Its bare levels are that slab's, and the work is measured against it."]}, "run_times": ["structure search with the learned potential PET-MAD and D3 (114 atoms): 176 s on 16 vCPUs (Intel Xeon).", "r²SCAN+rVV10 potentials and edges of a bulk crystal in our DFT code (3 atoms): 3 s on 16 vCPUs (AMD EPYC).", "HSE06 band edges of a bulk crystal in our DFT code (3 atoms): 7 s on 16 vCPUs (Intel Xeon).", "r²SCAN+rVV10 relaxation of a slab in our DFT code, 5 runs (30 to 114 atoms): 38 to 2,750 s each on 16 vCPUs (Intel Xeon).", "r²SCAN+rVV10 single point of a slab in our DFT code, 5 runs (30 to 114 atoms): 61 to 383 s each on 16 vCPUs (Intel Xeon)."]}